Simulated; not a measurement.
{"series": "Selective deposition: Hf(MeCp)₂Me₂ [dimethylbis(methylcyclopentadienyl)hafnium] on a layer of each inhibitor on amorphous SiO₂ with 4.1 OH per nm²", "what_changes": "the inhibitor", "about": "These values are gathered from the members' own records, and the series may have further members that aren't given here. A pair of members is compared in the methods that have both. The methods disagree on it if two put it in opposite orders, each by more than any stated margin, and it's otherwise too close to tell if one is within that margin. Signs are counted likewise. A percentage is null where the mean size is within the margin. Agreement between methods doesn't show that they're right.", "quantities": [{"quantity": "the whole precursor's adsorption energy on the full layer, in eV", "methods_and_checks": ["Plane-wave PAW DFT on slabs in the DFT code. Learned potentials proposed the structures, r²SCAN+rVV10 converged them, and any other method is a single point on those. Energies have no zero-point terms. Each member has the fastest of its searched reactions, by transition-state theory at 250 °C and 10 Pa, so the sort can change along the series. A product can fall back until its by-product leaves, or until a further step uses it up, which is assumed to take a second. An H atom that splits off an arriving molecule on a metal is assumed not to return. The layer is one packing in a small periodic cell, on an ideal slab, and a missing molecule repeats in every cell. A real layer has a range of gaps, and boundaries and dirt, and can spread aside to make room. A co-reactant can also change it, as by hydrolysing a silane's remaining ligands. So these numbers don't say whether a real film grows. No barrier in a layer has been checked against a measurement. Forty cases on layers were searched again, from another seed and with twice the effort. In r²SCAN+rVV10, 76 bound states moved by 0.06 eV on average (5% of the binding), and three were lower by 0.2 to 0.9 eV. 126 reactions' tops moved by 0.15 eV (13% of their mean distance from the gas's level): 12 were lower by 0.2 to 1.3 eV, and 14 higher by 0.2 to 1.0. So the fastest rate at 250 °C moved over a hundredfold on 17 of 75 faces. Both searches share their potentials and their rules for sites, and can miss the same path. These are calculated steps on ideal slabs, and no forecast of whether or where a film grows, even where the methods agree. A rule that we built on such steps called 22 of 50 published cases of selective deposition rightly (44%), where always saying “no selectivity” gets 25."], "members": [{"member": "SiMe₂(NMe₂)₂ [bis(dimethylamino)dimethylsilane]", "r²SCAN+rVV10": -0.88, "rev-vdW-DF2": -0.82, "optB88-vdW": -1.21, "HSE06-D3(BJ)": -0.97, "ωB97M-V": -1.01}, {"member": "SiMe₃(NMe₂) [(dimethylamino)trimethylsilane]", "r²SCAN+rVV10": -0.63, "rev-vdW-DF2": -0.59, "optB88-vdW": -0.88, "HSE06-D3(BJ)": -0.72, "ωB97M-V": -0.74}]}, {"quantity": "the energy of the fastest reaction's top on the full layer, from the reactants, in eV", "methods_and_checks": ["Plane-wave PAW DFT on slabs in the DFT code. Learned potentials proposed the structures, r²SCAN+rVV10 converged them, and any other method is a single point on those. Energies have no zero-point terms. Each member has the fastest of its searched reactions, by transition-state theory at 250 °C and 10 Pa, so the sort can change along the series. A product can fall back until its by-product leaves, or until a further step uses it up, which is assumed to take a second. An H atom that splits off an arriving molecule on a metal is assumed not to return. The layer is one packing in a small periodic cell, on an ideal slab, and a missing molecule repeats in every cell. A real layer has a range of gaps, and boundaries and dirt, and can spread aside to make room. A co-reactant can also change it, as by hydrolysing a silane's remaining ligands. So these numbers don't say whether a real film grows. No barrier in a layer has been checked against a measurement. Forty cases on layers were searched again, from another seed and with twice the effort. In r²SCAN+rVV10, 76 bound states moved by 0.06 eV on average (5% of the binding), and three were lower by 0.2 to 0.9 eV. 126 reactions' tops moved by 0.15 eV (13% of their mean distance from the gas's level): 12 were lower by 0.2 to 1.3 eV, and 14 higher by 0.2 to 1.0. So the fastest rate at 250 °C moved over a hundredfold on 17 of 75 faces. Both searches share their potentials and their rules for sites, and can miss the same path. These are calculated steps on ideal slabs, and no forecast of whether or where a film grows, even where the methods agree. A rule that we built on such steps called 22 of 50 published cases of selective deposition rightly (44%), where always saying “no selectivity” gets 25."], "members": [{"member": "SiMe₂(NMe₂)₂ [bis(dimethylamino)dimethylsilane]", "note": "O–H* + Hf(MeCp)₂Me₂ → O–Hf(MeCp)₂Me* + CH₄.", "r²SCAN+rVV10": 0.65, "rev-vdW-DF2": 0.89, "optB88-vdW": 0.48, "HSE06-D3(BJ)": 0.81, "ωB97M-V": 0.49}, {"member": "SiMe₃(NMe₂) [(dimethylamino)trimethylsilane]", "note": "O–H* + Hf(MeCp)₂Me₂ → O–Hf(MeCp)₂Me* + CH₄. Its top is a constrained structure, and no saddle.", "r²SCAN+rVV10": 1.72, "rev-vdW-DF2": 1.89, "optB88-vdW": 1.49, "HSE06-D3(BJ)": 1.77, "ωB97M-V": 1.54}]}, {"quantity": "the whole precursor's adsorption energy on the layer with one molecule missing, in eV", "methods_and_checks": ["Plane-wave PAW DFT on slabs in the DFT code. Learned potentials proposed the structures, r²SCAN+rVV10 converged them, and any other method is a single point on those. Energies have no zero-point terms. Each member has the fastest of its searched reactions, by transition-state theory at 250 °C and 10 Pa, so the sort can change along the series. A product can fall back until its by-product leaves, or until a further step uses it up, which is assumed to take a second. An H atom that splits off an arriving molecule on a metal is assumed not to return. The layer is one packing in a small periodic cell, on an ideal slab, and a missing molecule repeats in every cell. A real layer has a range of gaps, and boundaries and dirt, and can spread aside to make room. A co-reactant can also change it, as by hydrolysing a silane's remaining ligands. So these numbers don't say whether a real film grows. No barrier in a layer has been checked against a measurement. Forty cases on layers were searched again, from another seed and with twice the effort. In r²SCAN+rVV10, 76 bound states moved by 0.06 eV on average (5% of the binding), and three were lower by 0.2 to 0.9 eV. 126 reactions' tops moved by 0.15 eV (13% of their mean distance from the gas's level): 12 were lower by 0.2 to 1.3 eV, and 14 higher by 0.2 to 1.0. So the fastest rate at 250 °C moved over a hundredfold on 17 of 75 faces. Both searches share their potentials and their rules for sites, and can miss the same path. These are calculated steps on ideal slabs, and no forecast of whether or where a film grows, even where the methods agree. A rule that we built on such steps called 22 of 50 published cases of selective deposition rightly (44%), where always saying “no selectivity” gets 25."], "members": [{"member": "SiMe₂(NMe₂)₂ [bis(dimethylamino)dimethylsilane]", "r²SCAN+rVV10": -0.87, "rev-vdW-DF2": -0.8, "optB88-vdW": -1.23, "HSE06-D3(BJ)": -1.02, "ωB97M-V": -1.05}, {"member": "SiMe₃(NMe₂) [(dimethylamino)trimethylsilane]", "r²SCAN+rVV10": -0.83, "rev-vdW-DF2": -0.8, "optB88-vdW": -1.13, "HSE06-D3(BJ)": -0.96, "ωB97M-V": -0.94}]}, {"quantity": "the energy of the fastest reaction's top on the layer with one molecule missing, from the reactants, in eV", "methods_and_checks": ["Plane-wave PAW DFT on slabs in the DFT code. Learned potentials proposed the structures, r²SCAN+rVV10 converged them, and any other method is a single point on those. Energies have no zero-point terms. Each member has the fastest of its searched reactions, by transition-state theory at 250 °C and 10 Pa, so the sort can change along the series. A product can fall back until its by-product leaves, or until a further step uses it up, which is assumed to take a second. An H atom that splits off an arriving molecule on a metal is assumed not to return. The layer is one packing in a small periodic cell, on an ideal slab, and a missing molecule repeats in every cell. A real layer has a range of gaps, and boundaries and dirt, and can spread aside to make room. A co-reactant can also change it, as by hydrolysing a silane's remaining ligands. So these numbers don't say whether a real film grows. No barrier in a layer has been checked against a measurement. Forty cases on layers were searched again, from another seed and with twice the effort. In r²SCAN+rVV10, 76 bound states moved by 0.06 eV on average (5% of the binding), and three were lower by 0.2 to 0.9 eV. 126 reactions' tops moved by 0.15 eV (13% of their mean distance from the gas's level): 12 were lower by 0.2 to 1.3 eV, and 14 higher by 0.2 to 1.0. So the fastest rate at 250 °C moved over a hundredfold on 17 of 75 faces. Both searches share their potentials and their rules for sites, and can miss the same path. These are calculated steps on ideal slabs, and no forecast of whether or where a film grows, even where the methods agree. A rule that we built on such steps called 22 of 50 published cases of selective deposition rightly (44%), where always saying “no selectivity” gets 25."], "members": [{"member": "SiMe₂(NMe₂)₂ [bis(dimethylamino)dimethylsilane]", "note": "O–H* + Hf(MeCp)₂Me₂ → O–Hf(MeCp)₂Me* + CH₄.", "r²SCAN+rVV10": -0.03, "rev-vdW-DF2": 0.1, "optB88-vdW": -0.33, "HSE06-D3(BJ)": -0.1, "ωB97M-V": -0.13}, {"member": "SiMe₃(NMe₂) [(dimethylamino)trimethylsilane]", "note": "O–H* + Hf(MeCp)₂Me₂ → O–Hf(MeCp)₂Me* + CH₄.", "r²SCAN+rVV10": 0.32, "rev-vdW-DF2": 0.4, "optB88-vdW": 0.03, "HSE06-D3(BJ)": 0.32, "ωB97M-V": 0.29}]}]}